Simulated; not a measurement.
{"material": "Immm Nb₃B₄(001) on F-43m InP(110)", "family": "metals on semiconductors and insulators", "design": {"substrate": "InP", "film": "Nb3B4", "fit": 1}, "method": "One abrupt interface between two stoichiometric slabs in vacuum, at 0 K, with the film strained to the substrate. Each crystal was relaxed beforehand in r²SCAN+rVV10 in VASP. The learned potential PET-MAD ranked its faces and endings, and with D3 chose the arrangement, and but for a ferromagnet set the film's thinning and inner displacements and each slab's far face, which DFT holds as they are. r²SCAN+rVV10 in our DFT code (PAW, 480 eV, dipole correction) relaxed up to 6 Å on each side of the interface, and the same atoms of each slab alone, for up to three pairs of endings. The values are those of the pair with the highest work of separation less what its two cuts cost in the potential. Band edges are those of the unstrained bulk crystals in HSE06, plus any spin–orbit shift from r²SCAN in VASP, lined up by the atoms' potentials in each slab's middle, and followed to the interface along any field there.", "check_against_measurements": {"summary": "The barriers were compared with published measurements on 249 pairs, whatever face was measured and with a pair's two barriers related by its measured gap, and were 0.45 eV off for electrons and 0.53 for holes (root mean square), with the largest misses on wide gaps. Their differences between two substrates under one metal beat predicting none, though for electrons only narrowly without the gaps of over 5 eV, but those between two metals on one substrate didn't: they were 0.44 eV off against 0.38, though 70% of those measured at 0.2 eV or more had the right sign. The works were compared with those of 62 pairs, mostly from liquid drops on ceramics or glass and then raised by 28% (the median by which the solid metals' calculated surface energies exceed their liquids' measured surface tensions), and were 0.76 J/m² too high on average, most of all on nitrides, SiC and diamond, and their differences were worse than predicting none (1.04 against 0.54 J/m²). The dipole is unchecked. Where two metals' barriers were calculated to differ by 0.65 eV or more, the measured difference was typically a third of that, so a ranking of metals is the calculation's, and may not hold in real contacts. The 25 electron barriers that were calculated at 0.6 eV or less, with 1.5 eV or more for holes, were 0.5 eV too low on average. About a fifth of the library was added after this comparison: most of its magnets, ordered alloys and semimetals, every crystal of over 24 atoms, and those with Pr, Nd or a noble gas. Eleven electron barriers with those metals, seven of them Cr's, were then 0.77 eV off, or 0.43 without Cr on BN, which was 2.2 eV too low. Three more were stopped unfinished.", "properties": {"electron barrier": {"bar": "missed, with an error in a change of substrate of 0.63 eV, against a bar of 0.40 and 1.31 for predicting no change", "least_change_taken_as_resolved": "0.65 eV"}, "hole barrier": {"bar": "missed, with an error in a change of substrate of 0.80 eV, against a bar of 0.40 and 1.71 for predicting no change", "least_change_taken_as_resolved": "0.8 eV"}}, "failed": {"a barrier's change between two metals on one substrate": "an error of 0.44 eV, against a bar of 0.40 and 0.38 for predicting no change", "work of separation": "an error in a change of 1.04 J/m², against a bar of 0.45 and 0.54 for predicting no change"}}, "warnings": ["Nothing tests whether the two crystals would react, or whether this interface could be grown. Other faces, endings or oxygen contents can give very different values."], "caution": "Some of these results are doubtful; see the notes after them.", "substrate": {"formula": "InP", "space_group": "F-43m", "lattice_lengths_A": [5.886, 5.886, 5.886], "face": "(110)", "cells_in_the_ending": 1, "outer_planes_before_relaxing": "InP, InP at 2.1 Å", "hse06_gap_eV": 1.38, "spin_orbit_coupling_included": true, "bare_ionisation_energy_eV": 5.61, "bare_electron_affinity_eV": 4.23}, "film": {"formula": "Nb3B4", "space_group": "Immm", "lattice_lengths_A": [3.141, 3.298, 14.069], "face": "(001)", "cells_in_the_ending": 1, "outer_planes_before_relaxing": "Nb, B at 0.7 Å, B at 1.7 Å, Nb at 2.6 Å", "bare_work_function_eV": 3.9}, "fit": "9 cells of Nb₃B₄(001) on 4 of InP(110), with [3-10] along [1-1-1], in 98.0 Å² and 214 atoms; the film is strained by +3.0% and +2.0% in the plane and −1.0% along its normal", "values": {"electron_barrier_eV": 0.59, "hole_barrier_eV": 0.79, "work_of_separation_J_per_m2": 2.72, "shortest_distance_across_A": 2.03, "interface_dipole_eV": -0.92}, "standard_errors": {}, "definitions": {"electron_barrier_eV": "The substrate's conduction edge less the Fermi level.", "hole_barrier_eV": "The Fermi level less the substrate's valence edge.", "work_of_separation_J_per_m2": "The energy to part the interface into two relaxed slabs, with the film still strained.", "shortest_distance_across_A": "The shortest distance between an atom of the substrate and one of the film.", "interface_dipole_eV": "How far joining raises the film's levels against the substrate's, from where a common vacuum level puts them."}, "search": ["the learned potential PET-MAD, with D3's dispersion, relaxed 32 placings, and has a work of separation of 2.67 J/m² for this one", "InP ends, before relaxing and in one cell of its face, in InP, InP at 2.1 Å", "Nb₃B₄ ends, before relaxing and in one cell of its face, in Nb, B at 0.7 Å, B at 1.7 Å, Nb at 2.6 Å"], "other_endings": [], "bonding": "shortest distance across 2.03 Å (B–P, the film's atom first); contacts within 1.17 times their covalent radii and 0.7 Å of both atoms' shortest: B–P 1.0 per nm² at 2.03 Å, Nb–P 14.3 per nm² at 2.60–2.81 Å, Nb–In 9.2 per nm² at 2.82–3.32 Å", "structure": {"cell_A": [[8.324, 5.886, 0.0], [-8.324, 5.886, 0.0], [0.0, 0.0, 50.4]], "symbols": "In P In P In P In P In P In P In P In P In P In P In P In P In P In P In P In P In P In P In P In P In P In P In P In P In P In P In P In P In P In P In P In P In P In P In P In P In P In P In P In P In P In P In P In P Nb B B Nb B B Nb Nb B B Nb B B Nb Nb B B Nb B B Nb Nb B B Nb B B Nb Nb B B Nb B B Nb Nb B B Nb B B Nb Nb B B Nb B B Nb Nb B B Nb B B Nb Nb B B Nb B B Nb Nb B B Nb B B Nb Nb B B Nb B B Nb Nb B B Nb B B Nb Nb B B Nb B B Nb Nb B B Nb B B Nb Nb B B Nb B B Nb Nb B B Nb B B Nb Nb B B Nb B B Nb Nb B B Nb B B Nb", "substrate_atoms": 88, "positions_from_the_learned_potential_A": [[-4.16, 5.47, 8.34], [-2.08, 10.12, 7.68], [-2.08, 8.82, 9.9], [-4.16, 7.35, 10.0], [-4.16, 5.87, 12.1], [-2.08, 10.27, 12.04], [-2.08, 8.83, 14.14], [-4.16, 7.36, 14.14], [-4.16, 5.89, 16.22], [-2.08, 10.3, 16.22], [-2.08, 8.83, 18.3], [-4.16, 7.36, 18.3], [-4.16, 5.89, 20.39], [-2.08, 10.3, 20.39], [-2.08, 8.83, 22.47], [-4.16, 7.36, 22.47], [-4.17, 5.86, 24.53], [6.24, 4.47, 24.54], [-2.05, 8.98, 26.68], [-4.14, 7.47, 26.51], [-3.6, 6.52, 28.76], [-2.05, 9.41, 29.41], [-0.0, 11.35, 8.34], [2.08, 4.23, 7.68], [2.08, 2.93, 9.9], [0.0, 1.47, 10.0], [0.0, 11.75, 12.1], [2.08, 4.38, 12.04], [2.08, 2.94, 14.14], [0.0, 1.47, 14.14], [0.0, 0.0, 16.22], [2.08, 4.41, 16.22], [2.08, 2.94, 18.3], [0.0, 1.47, 18.3], [0.0, 0.0, 20.39], [2.08, 4.41, 20.39], [2.08, 2.94, 22.47], [0.0, 1.47, 22.47], [0.07, 11.72, 24.49], [2.05, 4.41, 24.53], [2.13, 3.13, 26.75], [0.12, 1.45, 26.51], [-0.49, 0.44, 28.76], [1.62, 2.87, 29.55], [-0.0, 5.47, 8.34], [2.08, 10.12, 7.68], [2.08, 8.82, 9.9], [0.0, 7.35, 10.0], [0.0, 5.87, 12.1], [2.08, 10.27, 12.04], [2.08, 8.83, 14.14], [0.0, 7.36, 14.14], [0.0, 5.89, 16.22], [2.08, 10.3, 16.22], [2.08, 8.83, 18.3], [0.0, 7.36, 18.3], [0.0, 5.89, 20.39], [2.08, 10.3, 20.39], [2.08, 8.83, 22.47], [0.0, 7.36, 22.47], [-0.01, 5.9, 24.53], [2.12, 10.23, 24.63], [2.18, 8.85, 26.84], [0.01, 7.46, 26.55], [-0.34, 5.84, 28.46], [2.53, 9.98, 29.39], [4.16, 5.47, 8.34], [-2.08, 4.23, 7.68], [-2.08, 2.93, 9.9], [4.16, 7.35, 10.0], [4.16, 5.87, 12.1], [-2.08, 4.38, 12.04], [-2.08, 2.94, 14.14], [4.16, 7.36, 14.14], [4.16, 5.89, 16.22], [-2.08, 4.41, 16.22], [-2.08, 2.94, 18.3], [4.16, 7.36, 18.3], [4.16, 5.89, 20.39], [-2.08, 4.41, 20.39], [-2.08, 2.94, 22.47], [4.16, 7.36, 22.47], [4.11, 5.89, 24.53], [-2.09, 4.39, 24.56], [-2.11, 2.71, 26.49], [4.12, 7.16, 26.74], [3.02, 5.54, 28.54], [-1.9, 3.81, 28.7], [-3.91, 6.81, 42.72], [-3.45, 4.53, 42.04], [-2.53, 5.83, 41.11], [-4.84, 5.51, 40.23], [-4.38, 3.22, 39.33], [-6.23, 6.49, 38.38], [-5.76, 4.2, 37.67], [-3.45, 4.53, 35.84], [-3.91, 6.81, 35.14], [-4.84, 5.51, 34.19], [-5.3, 7.79, 33.28], [-4.83, 5.5, 32.39], [-5.75, 4.19, 31.56], [-6.22, 6.46, 30.73], [-1.14, 4.85, 42.72], [-0.68, 2.56, 42.04], [0.25, 3.87, 41.11], [-2.06, 3.54, 40.23], [-1.6, 1.26, 39.33], [-3.45, 4.53, 38.38], [-2.99, 2.24, 37.67], [-0.67, 2.57, 35.84], [-1.14, 4.86, 35.14], [-2.07, 3.54, 34.19], [-2.53, 5.83, 33.27], [-2.07, 3.55, 32.4], [-3.01, 2.22, 31.49], [-3.44, 4.46, 30.7], [1.64, 2.89, 42.72], [-6.23, 6.49, 42.04], [-5.3, 7.8, 41.11], [0.71, 1.58, 40.23], [-7.15, 5.18, 39.33], [-0.68, 2.56, 38.38], [-0.21, 0.28, 37.67], [-6.22, 6.49, 35.84], [1.64, 2.89, 35.14], [0.71, 1.58, 34.19], [0.24, 3.87, 33.29], [0.7, 1.57, 32.4], [-0.2, 0.28, 31.51], [-0.72, 2.64, 30.71], [-5.76, 4.2, 42.72], [3.02, 7.8, 42.04], [-4.38, 3.22, 41.11], [1.64, 8.78, 40.23], [2.1, 6.49, 39.33], [0.25, 9.76, 38.38], [0.71, 7.47, 37.67], [3.02, 7.8, 35.84], [-5.76, 4.2, 35.14], [1.64, 8.78, 34.19], [-7.14, 5.18, 33.28], [1.64, 8.78, 32.4], [0.71, 7.49, 31.5], [0.25, 9.77, 30.73], [-2.99, 2.24, 42.72], [5.8, 5.83, 42.04], [-1.6, 1.26, 41.11], [4.41, 6.81, 40.23], [4.87, 4.53, 39.33], [3.02, 7.8, 38.38], [3.49, 5.51, 37.67], [5.8, 5.84, 35.84], [-2.99, 2.24, 35.14], [4.41, 6.81, 34.19], [-4.37, 3.21, 33.28], [4.4, 6.81, 32.39], [3.5, 5.49, 31.5], [3.0, 7.81, 30.76], [-0.21, 0.27, 42.72], [0.25, 9.76, 42.04], [-7.15, 5.18, 41.11], [-1.14, 10.74, 40.23], [-0.68, 8.45, 39.33], [5.8, 5.83, 38.38], [-2.06, 9.43, 37.67], [0.25, 9.76, 35.84], [-0.22, 0.28, 35.14], [-1.14, 10.75, 34.19], [-1.61, 1.26, 33.26], [-1.13, 10.74, 32.4], [-2.06, 9.44, 31.58], [5.8, 5.78, 30.75], [0.71, 7.47, 42.72], [1.17, 5.18, 42.04], [2.1, 6.49, 41.11], [-0.21, 6.16, 40.23], [0.25, 3.87, 39.33], [-1.6, 7.14, 38.38], [-1.14, 4.85, 37.67], [1.17, 5.18, 35.84], [0.71, 7.47, 35.15], [-0.21, 6.17, 34.19], [-0.67, 8.46, 33.29], [-0.21, 6.18, 32.42], [-1.13, 4.87, 31.54], [-1.58, 7.21, 30.79], [3.48, 5.51, 42.72], [3.95, 3.22, 42.04], [4.87, 4.53, 41.11], [2.56, 4.2, 40.23], [-5.3, 7.8, 39.33], [1.17, 5.18, 38.38], [1.64, 2.89, 37.67], [3.95, 3.22, 35.84], [3.49, 5.51, 35.14], [2.56, 4.2, 34.19], [2.11, 6.49, 33.28], [2.58, 4.19, 32.41], [1.62, 2.89, 31.58], [1.19, 5.19, 30.8], [-2.06, 9.43, 42.72], [-1.6, 7.14, 42.04], [-0.68, 8.45, 41.11], [-2.99, 8.12, 40.23], [-2.53, 5.83, 39.33], [3.95, 3.22, 38.38], [-3.91, 6.82, 37.67], [-1.6, 7.14, 35.84], [-2.06, 9.43, 35.14], [-2.99, 8.12, 34.19], [4.88, 4.53, 33.28], [-3.0, 8.13, 32.41], [-3.92, 6.81, 31.5], [3.96, 3.23, 30.73]], "relaxed_positions_A": [[-4.16, 5.47, 8.34], [-2.08, 10.12, 7.68], [-2.08, 8.82, 9.9], [-4.16, 7.35, 10.0], [-4.16, 5.87, 12.1], [-2.08, 10.27, 12.04], [-2.08, 8.83, 14.14], [-4.16, 7.36, 14.14], [-4.16, 5.89, 16.22], [-2.08, 10.3, 16.22], [-2.08, 8.83, 18.3], [-4.16, 7.36, 18.3], [-4.16, 5.89, 20.39], [-2.08, 10.3, 20.39], [-2.08, 8.83, 22.47], [-4.16, 7.36, 22.47], [-4.18, 5.89, 24.54], [6.23, 4.46, 24.55], [-2.03, 8.95, 26.68], [-4.14, 7.45, 26.57], [-3.5, 6.42, 28.73], [-2.01, 9.38, 29.35], [-0.0, 11.35, 8.34], [2.08, 4.23, 7.68], [2.08, 2.93, 9.9], [0.0, 1.47, 10.0], [0.0, 11.75, 12.1], [2.08, 4.38, 12.04], [2.08, 2.94, 14.14], [0.0, 1.47, 14.14], [0.0, 0.0, 16.22], [2.08, 4.41, 16.22], [2.08, 2.94, 18.3], [0.0, 1.47, 18.3], [0.0, 0.0, 20.39], [2.08, 4.41, 20.39], [2.08, 2.94, 22.47], [0.0, 1.47, 22.47], [0.04, 11.74, 24.51], [2.06, 4.39, 24.53], [2.19, 3.22, 26.83], [0.12, 1.54, 26.48], [-0.99, 0.69, 28.55], [1.65, 2.87, 29.61], [-0.0, 5.47, 8.34], [2.08, 10.12, 7.68], [2.08, 8.82, 9.9], [0.0, 7.35, 10.0], [0.0, 5.87, 12.1], [2.08, 10.27, 12.04], [2.08, 8.83, 14.14], [0.0, 7.36, 14.14], [0.0, 5.89, 16.22], [2.08, 10.3, 16.22], [2.08, 8.83, 18.3], [0.0, 7.36, 18.3], [0.0, 5.89, 20.39], [2.08, 10.3, 20.39], [2.08, 8.83, 22.47], [0.0, 7.36, 22.47], [0.03, 5.91, 24.54], [2.11, 10.27, 24.6], [2.2, 8.91, 26.8], [0.06, 7.46, 26.55], [-0.25, 5.89, 28.49], [2.46, 9.93, 29.34], [4.16, 5.47, 8.34], [-2.08, 4.23, 7.68], [-2.08, 2.93, 9.9], [4.16, 7.35, 10.0], [4.16, 5.87, 12.1], [-2.08, 4.38, 12.04], [-2.08, 2.94, 14.14], [4.16, 7.36, 14.14], [4.16, 5.89, 16.22], [-2.08, 4.41, 16.22], [-2.08, 2.94, 18.3], [4.16, 7.36, 18.3], [4.16, 5.89, 20.39], [-2.08, 4.41, 20.39], [-2.08, 2.94, 22.47], [4.16, 7.36, 22.47], [4.1, 5.89, 24.53], [-2.09, 4.46, 24.52], [-2.13, 2.81, 26.42], [4.13, 7.21, 26.7], [3.19, 5.55, 28.55], [-1.86, 3.77, 28.74], [-3.92, 6.79, 42.81], [-3.45, 4.5, 42.14], [-2.53, 5.81, 41.2], [-4.84, 5.48, 40.33], [-4.38, 3.19, 39.42], [-6.23, 6.46, 38.47], [-5.77, 4.18, 37.77], [-3.45, 4.5, 35.94], [-3.92, 6.79, 35.22], [-4.84, 5.48, 34.26], [-5.3, 7.76, 33.37], [-4.84, 5.49, 32.44], [-5.75, 4.16, 31.63], [-6.24, 6.43, 30.78], [-1.14, 4.83, 42.81], [-0.68, 2.54, 42.14], [0.24, 3.85, 41.2], [-2.07, 3.52, 40.33], [-1.61, 1.23, 39.42], [-3.46, 4.5, 38.47], [-2.99, 2.21, 37.77], [-0.68, 2.54, 35.94], [-1.15, 4.84, 35.22], [-2.07, 3.52, 34.26], [-2.54, 5.81, 33.34], [-2.08, 3.53, 32.44], [-3.03, 2.19, 31.53], [-3.47, 4.44, 30.74], [1.63, 2.87, 42.81], [-6.23, 6.46, 42.14], [-5.31, 7.77, 41.2], [0.71, 1.56, 40.33], [-7.16, 5.16, 39.42], [-0.68, 2.54, 38.47], [-0.22, 0.25, 37.77], [-6.23, 6.47, 35.94], [1.63, 2.86, 35.23], [0.7, 1.56, 34.27], [0.24, 3.85, 33.38], [0.71, 1.54, 32.46], [-0.2, 0.24, 31.55], [-0.71, 2.62, 30.77], [-5.77, 4.17, 42.81], [3.02, 7.77, 42.14], [-4.38, 3.19, 41.2], [1.63, 8.75, 40.33], [2.09, 6.46, 39.42], [0.24, 9.73, 38.47], [0.71, 7.45, 37.77], [3.02, 7.77, 35.94], [-5.76, 4.18, 35.22], [1.63, 8.75, 34.27], [-7.16, 5.15, 33.36], [1.64, 8.75, 32.46], [0.7, 7.47, 31.55], [0.25, 9.73, 30.79], [-2.99, 2.21, 42.81], [5.79, 5.81, 42.14], [-1.61, 1.23, 41.2], [4.41, 6.79, 40.33], [4.87, 4.5, 39.42], [3.02, 7.77, 38.47], [3.48, 5.48, 37.77], [5.79, 5.81, 35.94], [-2.99, 2.21, 35.22], [4.41, 6.79, 34.26], [-4.37, 3.19, 33.37], [4.41, 6.78, 32.43], [3.51, 5.48, 31.57], [2.97, 7.79, 30.8], [-0.22, 0.25, 42.81], [0.24, 9.73, 42.14], [-7.15, 5.15, 41.2], [-1.14, 10.71, 40.33], [-0.68, 8.43, 39.42], [5.79, 5.81, 38.47], [-2.07, 9.41, 37.77], [0.25, 9.74, 35.94], [-0.22, 0.25, 35.22], [-1.14, 10.72, 34.26], [-1.61, 1.23, 33.34], [-1.14, 10.73, 32.45], [-2.05, 9.41, 31.64], [5.81, 5.72, 30.77], [0.71, 7.44, 42.81], [1.17, 5.15, 42.14], [2.09, 6.46, 41.2], [-0.22, 6.14, 40.33], [0.24, 3.85, 39.42], [-1.61, 7.12, 38.47], [-1.14, 4.83, 37.77], [1.17, 5.16, 35.94], [0.71, 7.44, 35.23], [-0.22, 6.14, 34.27], [-0.67, 8.44, 33.39], [-0.21, 6.15, 32.46], [-1.13, 4.86, 31.57], [-1.6, 7.2, 30.82], [3.48, 5.48, 42.81], [3.94, 3.19, 42.14], [4.87, 4.5, 41.2], [2.56, 4.17, 40.33], [-5.31, 7.77, 39.42], [1.17, 5.16, 38.47], [1.63, 2.87, 37.77], [3.95, 3.2, 35.94], [3.48, 5.49, 35.23], [2.56, 4.17, 34.27], [2.1, 6.46, 33.36], [2.58, 4.17, 32.47], [1.62, 2.86, 31.64], [1.22, 5.16, 30.83], [-2.07, 9.41, 42.81], [-1.61, 7.12, 42.14], [-0.68, 8.42, 41.2], [-2.99, 8.1, 40.33], [-2.53, 5.81, 39.42], [3.94, 3.19, 38.47], [-3.92, 6.79, 37.77], [-1.6, 7.12, 35.94], [-2.07, 9.41, 35.23], [-3.0, 8.1, 34.27], [4.86, 4.5, 33.38], [-3.01, 8.1, 32.47], [-3.94, 6.81, 31.56], [3.99, 3.23, 30.79]], "largest_force_eV_per_A": 0.078}, "notes_on_the_results": {"known_limit": "The crystals have begun to react or mix, which the values include, where atoms have lost at least half of their shortest bonds to their own crystal and are bonded to the other: 2 P of InP (from In to Nb). Against measurements of liquid metals on crystals with a gap, this method's works of separation did worse than predicting no change. They are those of ideal, clean faces, and can be many times the measured ones, above all on diamond, SiC and nitrides. Our DFT code often warns that a k-mesh, which is shifted off Γ, lacks the crystal's symmetry. For 107 bulk crystals with that warning, the HSE06 gaps were within 0.1 eV of VASP's. Its effect on the slabs is untested.", "warnings": ["The interface has rearranged, moving an atom of P in InP by 1.8 Å. The work includes that, and another search could end elsewhere."]}, "run_times": ["structure search with the learned potential PET-MAD and D3 (214 atoms): 443 s on 16 vCPUs (AMD EPYC).", "r²SCAN+rVV10 potentials and edges of a bulk crystal in our DFT code (2 atoms): 13 s on 16 vCPUs (Intel Xeon).", "HSE06 band edges of a bulk crystal in our DFT code (2 atoms): 19 s on 16 vCPUs (Intel Xeon).", "r²SCAN+rVV10 relaxation of a slab in our DFT code, 3 runs (88 to 214 atoms): 59 to 597 s each on 16 vCPUs (AMD EPYC, Intel Xeon).", "r²SCAN+rVV10 single point of a slab in our DFT code (214 atoms): 255 s on 60 vCPUs (AMD EPYC).", "r²SCAN+rVV10 single point of a slab in our DFT code, 2 runs (88 to 126 atoms): 44 to 124 s each on 16 vCPUs (AMD EPYC)."]}